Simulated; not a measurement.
{"material": "P-3m1 MgBe₂N₂(0001) on P6₃/mmc WSe₂(0001)", "family": "junctions of semiconductors and insulators", "design": {"substrate": "WSe2", "film": "MgBe2N2", "fit": 1}, "method": "One abrupt interface between two stoichiometric slabs in vacuum, at 0 K, with the film strained to the substrate. Indices are on the axes of each space group's standard setting. Each crystal was relaxed beforehand in r²SCAN+rVV10 in VASP. The learned potential PET-MAD ranked its faces and endings, and with D3 chose the arrangement, and but for magnetic metals and some other magnets set the film's thinning and inner displacements and each slab's far face, which DFT holds as they are. r²SCAN+rVV10 in our DFT code (PAW, 480 eV, dipole correction) relaxed up to 6 Å on each side of the interface, and the same atoms of each slab alone, for up to three pairs of endings. The values are those of the pair with the highest work of separation less the cost of its two cuts, which is the potential's less what the bare slabs gain in DFT. Band edges are those of the unstrained bulk crystals in HSE06, plus any spin–orbit shift from r²SCAN in VASP, lined up by the atoms' potentials in each slab's middle, and followed to the interface along any field there.", "check_against_measurements": {"summary": "The valence offsets were compared with published measurements on 103 pairs, whatever face was measured, and the conduction offsets on 40, many of them derived from measured gaps. They were 0.91 and 0.93 eV off (root mean square). Half of the valence offsets were within 0.38 eV, but 19 missed by over 1 eV, and the worst by 3.9 eV. Sorted afterwards, those with a face that is said to be made neutral by a partly filled plane, or with a warning of a field, did no better than predicting no change, and those with a gap of over 6 eV were about 1.2 eV off. The work and the dipole are unchecked. About a fifth of the library was added after this comparison: most of its magnets, ordered alloys and semimetals, every crystal of over 24 atoms, and those with Pr, Nd or a noble gas.", "properties": {"valence offset": {"bar": "missed, with a mean error in a change of 0.92 eV, against a bar of 0.35 and 1.76 for predicting no change", "least_change_taken_as_resolved": "0.95 eV"}, "conduction offset": {"bar": "missed, with a mean error in a change of 0.70 eV, against a bar of 0.35 and 1.42 for predicting no change", "least_change_taken_as_resolved": "0.95 eV"}}}, "warnings": ["Nothing tests how far the two crystals would react in time, or whether this interface could be grown. Other faces, endings or oxygen contents can give very different values."], "substrate": {"formula": "WSe2", "space_group": "P6_3/mmc", "lattice_lengths_A": [3.299, 3.299, 13.083], "face": "(0001)", "cells_in_the_ending": 1, "outer_planes_before_relaxing": "Se, W at 1.7 Å", "on_the_relaxed_bare_face": "each element's outermost atom lies at a depth of 0.0 Å for Se and 1.7 Å for W", "hse06_gap_eV": 1.42, "r2scan_rvv10_gap_without_spin_orbit_coupling_eV": 1.12, "spin_orbit_coupling_included": true, "bare_ionisation_energy_eV": 5.12, "bare_electron_affinity_eV": 3.7}, "film": {"formula": "MgBe2N2", "space_group": "P-3m1", "lattice_lengths_A": [2.937, 2.937, 5.053], "face": "(0001)", "cells_in_the_ending": 1, "outer_planes_before_relaxing": "Be, N at 0.5 Å, Mg at 1.9 Å", "on_the_relaxed_bare_face": "each element's outermost atom lies at a depth of 0.0 Å for Be, 0.4 Å for N and 1.8 Å for Mg", "note": "The lattice lengths are the unstrained crystal's, and the bare levels the strained film's.", "hse06_gap_eV": 5.43, "r2scan_rvv10_gap_without_spin_orbit_coupling_eV": 4.77, "spin_orbit_coupling_included": false, "bare_ionisation_energy_eV": 4.95, "bare_electron_affinity_eV": -0.47}, "fit": "4 cells of MgBe₂N₂(0001) on 3 of WSe₂(0001), with [2-1-10] along [1-100], in 28.3 Å² and 116 atoms; the film is strained by −2.7% and −2.7% in the plane and +1.0% along its normal", "values": {"valence_offset_eV": 0.16, "conduction_offset_eV": 4.17, "work_of_separation_J_per_m2": 0.4, "shortest_distance_across_A": 3.12, "interface_dipole_eV": -0.0, "alignment": "staggered (type II), with the lower conduction edge in WSe₂ and the higher valence edge in MgBe₂N₂"}, "standard_errors": {}, "definitions": {"valence_offset_eV": "The film's valence edge less the substrate's.", "conduction_offset_eV": "The film's conduction edge less the substrate's.", "work_of_separation_J_per_m2": "The energy to part the interface into two relaxed slabs, with the film still strained.", "shortest_distance_across_A": "The shortest distance between an atom of the substrate and one of the film.", "interface_dipole_eV": "How far joining raises the film's levels against the substrate's, from where a common vacuum level puts them."}, "search": ["the learned potential PET-MAD, with D3's dispersion, relaxed 32 placings, and has a work of separation of 0.63 J/m² for this one", "WSe₂ ends, before relaxing and in one cell of its face, in Se, W at 1.7 Å", "MgBe₂N₂ ends, before relaxing and in one cell of its face, in Be, N at 0.5 Å, Mg at 1.9 Å"], "other_endings": [], "bonding": "shortest distance across 3.12 Å (Be–Se, the film's atom first); contacts within 1.17 times their covalent radii and 0.7 Å of both atoms' shortest: none", "structure": {"cell_A": [[0.0, 5.715, 0.0], [-4.949, -2.857, 0.0], [0.0, 0.0, 60.48]], "symbols": "Se W Se Se W Se Se W Se Se W Se Se W Se Se W Se Se W Se Se W Se Se W Se Se W Se Se W Se Se W Se Be N Mg N Be Be N Mg N Be Be N Mg N Be Be N Mg N Be Be N Mg N Be Be N Mg N Be Be N Mg N Be Be N Mg N Be Be N Mg N Be Be N Mg N Be Be N Mg N Be Be N Mg N Be Be N Mg N Be Be N Mg N Be Be N Mg N Be Be N Mg N Be", "substrate_atoms": 36, "positions_from_the_learned_potential_A": [[-1.64, 0.95, 7.82], [-3.3, 1.9, 9.48], [-1.65, 0.95, 11.14], [-3.3, 1.9, 14.46], [-1.65, 0.95, 16.13], [-3.3, 1.9, 17.79], [-1.65, 0.95, 21.0], [-3.3, 1.9, 22.67], [-1.65, 0.95, 24.33], [-3.29, 1.91, 27.63], [-1.65, 0.96, 29.29], [-3.29, 1.92, 30.94], [-3.29, 3.8, 7.82], [-4.95, -0.96, 9.48], [-3.3, 3.8, 11.14], [-0.0, 1.9, 14.46], [-3.3, -1.9, 16.13], [-0.0, 1.9, 17.79], [-3.3, -1.9, 21.0], [-0.0, 1.9, 22.67], [-3.3, -1.9, 24.33], [-4.95, -0.94, 27.63], [-3.3, -1.89, 29.29], [-4.95, -0.93, 30.94], [-4.94, 0.95, 7.82], [-1.65, 4.76, 9.48], [-4.95, 0.95, 11.14], [-1.65, 4.76, 14.46], [-0.0, 3.81, 16.13], [-1.65, 4.76, 17.79], [-0.0, 3.81, 21.0], [-1.65, 4.76, 22.67], [-0.0, 3.81, 24.33], [-1.65, -0.94, 27.63], [-4.95, 0.97, 29.29], [-1.65, -0.95, 30.94], [-1.58, -0.01, 52.66], [-2.41, 1.41, 52.3], [-3.23, -0.01, 50.85], [-1.58, -0.02, 49.44], [-2.41, 1.41, 48.98], [-1.58, -0.01, 47.65], [-2.41, 1.41, 47.18], [-3.23, -0.02, 45.77], [-1.58, -0.02, 44.37], [-2.41, 1.41, 43.89], [-1.58, -0.01, 42.55], [-2.41, 1.41, 42.08], [-3.23, -0.02, 40.67], [-1.58, -0.02, 39.26], [-2.41, 1.41, 38.79], [-1.58, -0.01, 37.46], [-2.41, 1.41, 37.0], [-3.23, -0.02, 35.58], [-1.58, -0.01, 34.16], [-2.42, 1.42, 33.76], [-1.58, 2.84, 52.66], [-2.41, 4.27, 52.3], [-3.23, 2.84, 50.85], [-1.58, 2.84, 49.44], [-2.41, 4.27, 48.98], [-1.58, 2.84, 47.65], [-2.41, 4.27, 47.18], [-3.23, 2.84, 45.77], [-1.58, 2.84, 44.37], [-2.41, 4.27, 43.89], [-1.58, 2.84, 42.55], [-2.41, 4.27, 42.08], [-3.23, 2.84, 40.67], [-1.58, 2.84, 39.26], [-2.41, 4.27, 38.79], [-1.58, 2.84, 37.46], [-2.41, 4.27, 37.0], [-3.23, 2.84, 35.58], [-1.58, 2.84, 34.15], [-2.4, 4.28, 33.75], [-4.06, -1.44, 52.66], [-4.88, -0.01, 52.3], [-0.76, 1.41, 50.85], [-4.06, -1.44, 49.44], [-4.88, -0.01, 48.98], [-4.06, -1.44, 47.65], [-4.88, -0.01, 47.18], [-0.76, 1.41, 45.77], [-4.06, -1.44, 44.37], [-4.88, -0.02, 43.89], [-4.06, -1.44, 42.55], [-4.88, -0.01, 42.08], [-0.76, 1.41, 40.67], [-4.06, -1.44, 39.26], [-4.88, -0.02, 38.79], [-4.06, -1.44, 37.46], [-4.88, -0.02, 37.0], [-0.76, 1.41, 35.58], [-4.05, -1.45, 34.16], [-4.88, -0.03, 33.75], [-4.06, 1.41, 52.66], [-4.88, 2.84, 52.3], [-0.76, 4.27, 50.85], [-4.06, 1.41, 49.44], [-4.88, 2.84, 48.98], [-4.06, 1.41, 47.65], [-4.88, 2.84, 47.18], [-0.76, 4.27, 45.77], [-4.06, 1.41, 44.37], [-4.88, 2.84, 43.89], [-4.06, 1.41, 42.55], [-4.88, 2.84, 42.08], [-0.76, 4.27, 40.67], [-4.06, 1.41, 39.26], [-4.88, 2.84, 38.79], [-4.06, 1.41, 37.46], [-4.88, 2.84, 37.0], [-0.76, 4.27, 35.58], [-4.07, 1.4, 34.17], [-4.88, 2.84, 33.78]], "relaxed_positions_A": [[-1.64, 0.95, 7.82], [-3.3, 1.9, 9.48], [-1.65, 0.95, 11.14], [-3.3, 1.9, 14.46], [-1.65, 0.95, 16.13], [-3.3, 1.9, 17.79], [-1.65, 0.95, 21.0], [-3.3, 1.9, 22.67], [-1.65, 0.95, 24.33], [-3.3, 1.91, 27.51], [-1.65, 0.96, 29.18], [-3.3, 1.91, 30.84], [-3.29, 3.8, 7.82], [-4.95, -0.96, 9.48], [-3.3, 3.8, 11.14], [0.0, 1.9, 14.46], [-3.3, -1.9, 16.13], [0.0, 1.9, 17.79], [-3.3, -1.9, 21.0], [0.0, 1.9, 22.67], [-3.3, -1.9, 24.33], [-4.95, -0.94, 27.51], [-3.3, -1.9, 29.18], [-4.95, -0.94, 30.84], [-4.94, 0.95, 7.82], [-1.65, 4.76, 9.48], [-4.95, 0.95, 11.14], [-1.65, 4.76, 14.46], [0.0, 3.81, 16.13], [-1.65, 4.76, 17.79], [0.0, 3.81, 21.0], [-1.65, 4.76, 22.67], [0.0, 3.81, 24.33], [-1.65, -0.94, 27.51], [-4.95, 0.96, 29.18], [-1.65, -0.95, 30.84], [-1.58, -0.02, 52.74], [-2.41, 1.41, 52.38], [-3.23, -0.02, 50.93], [-1.58, -0.02, 49.52], [-2.41, 1.41, 49.05], [-1.58, -0.02, 47.73], [-2.41, 1.41, 47.26], [-3.23, -0.02, 45.85], [-1.58, -0.02, 44.44], [-2.41, 1.41, 43.97], [-1.58, -0.02, 42.63], [-2.41, 1.41, 42.15], [-3.23, -0.02, 40.75], [-1.58, -0.02, 39.34], [-2.41, 1.41, 38.87], [-1.58, -0.02, 37.54], [-2.41, 1.41, 37.07], [-3.23, -0.02, 35.65], [-1.58, -0.01, 34.2], [-2.41, 1.41, 33.83], [-1.58, 2.84, 52.74], [-2.41, 4.27, 52.38], [-3.23, 2.84, 50.93], [-1.58, 2.84, 49.52], [-2.41, 4.27, 49.05], [-1.58, 2.84, 47.73], [-2.41, 4.27, 47.26], [-3.23, 2.84, 45.85], [-1.58, 2.84, 44.44], [-2.41, 4.27, 43.97], [-1.58, 2.84, 42.63], [-2.41, 4.27, 42.15], [-3.23, 2.84, 40.75], [-1.58, 2.84, 39.34], [-2.41, 4.27, 38.87], [-1.58, 2.84, 37.54], [-2.41, 4.27, 37.07], [-3.23, 2.84, 35.65], [-1.58, 2.84, 34.19], [-2.4, 4.27, 33.83], [-4.06, -1.44, 52.74], [-4.88, -0.02, 52.38], [-0.75, 1.41, 50.93], [-4.06, -1.45, 49.52], [-4.88, -0.02, 49.05], [-4.06, -1.44, 47.73], [-4.88, -0.02, 47.26], [-0.76, 1.41, 45.85], [-4.06, -1.45, 44.44], [-4.88, -0.02, 43.97], [-4.06, -1.44, 42.63], [-4.88, -0.02, 42.15], [-0.76, 1.41, 40.75], [-4.06, -1.45, 39.34], [-4.88, -0.02, 38.87], [-4.06, -1.45, 37.54], [-4.88, -0.02, 37.07], [-0.76, 1.41, 35.65], [-4.05, -1.45, 34.2], [-4.88, -0.02, 33.83], [-4.06, 1.41, 52.74], [-4.88, 2.84, 52.38], [-0.75, 4.27, 50.93], [-4.06, 1.41, 49.52], [-4.88, 2.84, 49.05], [-4.06, 1.41, 47.73], [-4.88, 2.84, 47.26], [-0.76, 4.27, 45.85], [-4.06, 1.41, 44.44], [-4.88, 2.84, 43.97], [-4.06, 1.41, 42.63], [-4.88, 2.84, 42.15], [-0.76, 4.27, 40.75], [-4.06, 1.41, 39.34], [-4.88, 2.84, 38.87], [-4.06, 1.41, 37.54], [-4.88, 2.84, 37.07], [-0.76, 4.27, 35.65], [-4.06, 1.41, 34.2], [-4.88, 2.84, 33.84]], "largest_force_eV_per_A": 0.054}, "run_times": ["structure search with the learned potential PET-MAD and D3 (116 atoms): 138 s on 16 vCPUs (Intel Xeon).", "r²SCAN+rVV10 potentials and edges of a bulk crystal in our DFT code, 2 runs (5 to 6 atoms): 4 to 6 s each on 16 vCPUs (AMD EPYC).", "HSE06 band edges of a bulk crystal in our DFT code, 2 runs (5 to 6 atoms): 5 to 15 s each on 16 vCPUs (AMD EPYC).", "r²SCAN+rVV10 relaxation of a slab in our DFT code, 3 runs (36 to 116 atoms): 25 to 1,084 s each on 16 vCPUs (AMD EPYC, Intel Xeon).", "r²SCAN+rVV10 single point of a slab in our DFT code, 3 runs (36 to 116 atoms): 23 to 220 s each on 16 vCPUs (AMD EPYC)."]}